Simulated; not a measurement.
{"series": "Adsorption of triazole on H-ended (100) faces", "what_changes": "the semiconductor", "about": "These values are gathered from the members' own records, and the series may have further members that aren't given here. A pair of members is compared in the methods that have both. The methods disagree on it if two put it in opposite orders, each by more than any stated margin, and it's otherwise too close to tell if one is within that margin. Signs are counted likewise. A percentage is null where the mean size is within the margin. Agreement between methods doesn't show that they're right.", "quantities": [{"quantity": "adsorption energy, in eV", "methods_and_checks": ["Plane-wave PAW DFT, with one adsorbate in a periodic slab's cell. A learned potential proposed the poses, r²SCAN+rVV10 relaxed the best, and the other functionals took its lowest structure, which they relaxed again on metals and left as it was elsewhere, so another form may be lower in them. Each value is for the lowest structure found in which the adsorbate stays whole, counted from the clean slab and the free adsorbate, and is negative for binding. A member that reacted in every start, or in effect in its lowest structure, is missing. Reactions weren't searched for and no barrier was calculated, so a member with no remark on a lower product may be only metastable too. Members can also differ in their cell, as each one's coverage shows, and unlike surfaces in their slab's thickness and in how fully they're ended."], "members": [{"member": "diamond(100)-(2×1), with one H on each dimer atom", "note": "1.0 per nm²; no bond to the surface; its class is unchecked against measurements", "r²SCAN+rVV10": -0.34, "rev-vdW-DF2": -0.29, "RPBE-D3": -0.3, "HSE06-D3": -0.33, "ωB97M-V": -0.4}, {"member": "Si(100)-(2×1), with one H on each dimer atom", "note": "0.8 per nm²; no bond to the surface; its class is unchecked against measurements", "r²SCAN+rVV10": -0.28, "rev-vdW-DF2": -0.26, "RPBE-D3": -0.23, "HSE06-D3": -0.3, "ωB97M-V": -0.34}, {"member": "Si₀.₅Ge₀.₅(100)-(2×1), with one H on each dimer atom", "note": "0.8 per nm²; no bond to the surface; its class is unchecked against measurements", "r²SCAN+rVV10": -0.3, "rev-vdW-DF2": -0.28, "RPBE-D3": -0.26, "HSE06-D3": -0.33, "ωB97M-V": -0.37}], "agreement": {"margin": 0.05, "all methods": {"on_each_member's_sign": {"agree": 3, "disagree": 0}, "on_each_pair's_order": {"agree": 0, "disagree": 0, "too_close_to_tell": 3}}, "rev-vdW-DF2 against r²SCAN+rVV10": {"on_each_member's_sign": {"agree": 3, "disagree": 0}, "on_each_pair's_order": {"agree": 0, "disagree": 0, "too_close_to_tell": 3}, "mean_difference": 0.03, "mean_absolute_difference_as_percent_of_the_mean_size": 9.8, "mean_absolute_difference_in_changes_between_members_as_percent_of_their_mean_size": null}, "RPBE-D3 against r²SCAN+rVV10": {"on_each_member's_sign": {"agree": 3, "disagree": 0}, "on_each_pair's_order": {"agree": 1, "disagree": 0, "too_close_to_tell": 2}, "mean_difference": 0.0433, "mean_absolute_difference_as_percent_of_the_mean_size": 14.1, "mean_absolute_difference_in_changes_between_members_as_percent_of_their_mean_size": null}, "HSE06-D3 against r²SCAN+rVV10": {"on_each_member's_sign": {"agree": 3, "disagree": 0}, "on_each_pair's_order": {"agree": 0, "disagree": 0, "too_close_to_tell": 3}, "mean_difference": -0.0133, "mean_absolute_difference_as_percent_of_the_mean_size": 6.5, "mean_absolute_difference_in_changes_between_members_as_percent_of_their_mean_size": null}, "ωB97M-V against r²SCAN+rVV10": {"on_each_member's_sign": {"agree": 3, "disagree": 0}, "on_each_pair's_order": {"agree": 1, "disagree": 0, "too_close_to_tell": 2}, "mean_difference": -0.0633, "mean_absolute_difference_as_percent_of_the_mean_size": 20.7, "mean_absolute_difference_in_changes_between_members_as_percent_of_their_mean_size": null}}}]}